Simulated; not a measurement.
{"formula": "ZrAt2Cl", "space_group": "Cmcm", "property": "plasma frequency and Fermi velocity", "method": {"name": "r²SCAN+rVV10", "program": "The DFT code and BoltzTraP2 26.3.1", "known_error": "In our tests on 28 metals, its plasma frequencies missed the measured ones by 13% in the median and were mostly too high, most of all in the magnets Fe and FeSn, at 1.7 and 2.6 times the measured."}, "notes": ["BoltzTraP2 interpolated the bands from 6014 irreducible k-points. The sums over the Fermi surface are at 300 K, without spin–orbit coupling. The plasma frequency is Drude's, unscreened. All electrons are taken to have one mean free path λ, which isn't calculated. Correlations that make electrons heavier are left out.", "The remaining notes are on the crystal's structure and ground state.", "Nearly all the compounds of At from which the hull is built are copies of like elements' compounds, so a missing competing phase is likelier than usual.", "Spin–orbit coupling, left out unless a result names it, is strong in At. In our r²SCAN tests it raised four astatides' formation energies by 0.2 eV per At atom, lowered KAtF₄'s by as much, and narrowed the astatides' gaps by up to 0.9 eV."], "caution": "Some of these results are doubtful; see the notes after them.", "structure": {"cell": {"a": 13.822, "b": 6.646, "c": 6.352}, "sites": [["Zr", "4a", 0, 0, 0], ["At", "8g", 0.1559, 0.2075, 0.25], ["Cl", "4c", 0, 0.7016, 0.25]], "relaxed_in": "r²SCAN+rVV10", "starting_structure": "a guess, made by putting other elements into another crystal's structure, with its cell estimated from like compounds, by learned potentials and a fit to DFT's volumes"}, "values": {"plasma_frequency_eV": 2.29, "rms_fermi_velocity_1e5_m_per_s": 6.13, "resistivity_times_mean_free_path_1e-16_ohm_m2": 70.9, "lowest_plasma_frequency_eV": 0.59, "highest_plasma_frequency_eV": 3.86, "resistivity_times_mean_free_path_along_best_axis_1e-16_ohm_m2": 28.7, "resistivity_times_mean_free_path_along_worst_axis_1e-16_ohm_m2": 321}, "ground_state": {"method": "r²SCAN+rVV10", "program": "dft", "energy_above_hull_meV_per_atom": 8, "magnetic_order": "none"}, "notes_on_the_results": {"notes": ["The plasma frequency is 3.86 eV along c, 0.75 along a and 0.59 along b, with a root mean square of 2.29. On their own k-mesh, these sums have 0.20 states per eV and atom at the Fermi level.", "The resistivity times λ is 28.7 × 10⁻¹⁶ Ω m² along c, 229 along a and 321 along b, with a harmonic mean of 70.9.", "Its free electrons move almost only along one direction. Such a metal often opens a gap by a Peierls distortion, which needs a larger cell or less symmetry than the relaxation allows."]}, "run_times": {"this_property": ["r²SCAN+rVV10 single point with band energies, 19 runs (8 atoms, 144 k-points): from 17 s (bands at 320 k-points) to 2.7 min (bands at 859 k-points) on 16 vCPUs, summing to 22 min.", "BoltzTraP2, band interpolation and Boltzmann transport, 5 runs (8 atoms, 6 bands): from 2 s (125 irreducible k-points) to 25 s (2,180 irreducible k-points) on 4 vCPUs (AMD EPYC), summing to 41 s.", "BoltzTraP2, band interpolation and Boltzmann transport (8 atoms, 6 bands, 6,014 irreducible k-points): 2.0 min on 32 vCPUs (AMD EPYC).", "Together these used 6.9 vCPU-hours."]}}